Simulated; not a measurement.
{"film": "amorphous In–Ga–Zn oxide (In:Ga:Zn = 3:1:1)", "defect": "one H in an oxygen vacancy", "series": "Single H atoms in oxygen vacancies in amorphous In–Ga–Zn oxide (In:Ga:Zn = 3:1:1), from site to site", "method": "Plane-wave PAW DFT in our DFT code, at the one k-point (¼, ¼, ¼) and at the film's own fixed lattice. r²SCAN found the structures, with the middle of a smooth cutoff at 330 eV in the searches and then at 540 eV. HSE06, DD-PBE0 and HISS are single points at those structures, at 510 eV. DD-PBE0 has 1/ε∞ = 0.26 of exact exchange, by the film's calculated ε∞, and HISS is a double range-separated hybrid. An even number of electrons was relaxed without spin, and then tested for a lower magnetic state in r²SCAN, but in the hybrids only at saddles with a narrow gap. \"HSE06, relaxed\" is no single point, but has each structure converged again in HSE06. At each charge DFT relaxed starting structures about the site, and for a full shell that stayed there a learned potential proposed more. The lowest form at the site was taken, which needn't be the lowest in the cell. Where hops were searched, it then settled, step by step, into any lower minimum that it reaches with its electrons kept, either over less than 0.2 eV or, if that minimum is no hop away, by a way no higher than its lowest hop. Values are for the settled form unless they say otherwise. Only forms with the H on metal were searched, and a hydroxyl beside trapped electrons may lie lower. Further electrons count as the defect's if a metal within 4.2 Å of the H has a good share of them, so their trap may be a new bond beside it. Some starts at −1 moved metals or an O by 1 to 3 Å to make room for one, and how fast such a form arises is unknown. The learned potential followed up only the first round of those starts, and only where that gave a new or lower form. A hop moves an O or H by over 1.5 Å to another site, or changes what an H is bonded to. It keeps any trapped electrons at every minimum and saddle on its way, and in r²SCAN has a barrier back of at least 0.15 eV. Its barrier is r²SCAN's highest saddle over the start, with no zero-point energy or correction for images. Where it has several, those within 0.1 eV of that one were tested too, and some lower ones, as where its prefactor is large. Its rate adds the waiting time over any of them that lengthens the wait by a quarter or more in some method. An untested one may still be the slowest. A rate is along that one way, and counts no time in any minimum but the start. A hop's end may fall further. A single hop may be undone, so these aren't the activation energies of diffusion. Climbing-image nudged elastic bands (NEBs) ran towards the likeliest neighbouring minima. A saddle was sought at each hump, and any that converged was relaxed down both sides, until saddles, or NEBs with no hump, joined the two ends, or a few rounds had run. The lowest hops found are given, with each sort of end in turn. Rates are from harmonic transition-state theory with quantum modes and no thermal expansion, times Skodje and Truhlar's tunnelling factor for a parabolic barrier. A prefactor is one saddle's rate divided by exp(−barrier/kT), so it includes the zero-point energy, which the barrier leaves out. Every method's rate has r²SCAN's prefactor, in which any other mode within 15 cm⁻¹ of zero counts as 15. The modes are the whole cell's, at the lower cutoff. Structures and charges are r²SCAN's. In, Ga and Zn count as bonded to O within 2.65, 2.35 and 2.5 Å, and to H within 2.45, 2.2 and 2.25. A bond to O is broken or made if it passes that by 0.15 Å on both sides. Coordinates are in Å from the O, the vacant site, the H or the middle of two H.", "film's_making": "The film is modelled by 8 cubic, periodic and stoichiometric cells of 168 atoms, with no surface and no hydrogen of their own. A learned potential cooled each from a melt, at 10 K/ps from 1,900 to 700 K, at no pressure. r²SCAN relaxed the cells to zero pressure, though a cube keeps a shear stress of about 1 GPa, and aged them: it put a vacancy (neutral, and +2) or a proton at each O, or a hydride beside each metal atom, relaxed, undid that and relaxed again, and kept any form that was over 0.04 eV lower with no O–O or metal–metal bond. A wider search can still find lower ones. A sputtered or ALD film isn't made so, and its structure may differ.", "known_errors": "At 34 sites r²SCAN's search was repeated with twice the effort and another seed. Of their 50 lowest barriers, 37 stayed within 0.05 eV. The rest moved by a median of 24%, and three several-fold, mostly as the defect began in another form. At the full cutoff and with opposite finite differences, 12 hops' r²SCAN prefactors moved by 0.08 of a decade (root mean square; 20%), but the harmonic approximation itself wasn't tested. Converged again in cells eight times as large, in r²SCAN at the lower cutoff, 61 barriers moved by 0.10 eV (root mean square; 12% of their mean), and most where the defect rearranges the film widely. Nine more had saddles whose filled level lay over r²SCAN's conduction edge or within 0.3 eV of it, and at least four of those ionised. Even with their electrons kept at the defect, the nine fell by 25% on average (17% in HSE06 at those structures), and two by over 75%. At the same structures, 31 r²SCAN barriers differed in VASP by 0.05 eV (root mean square; 6%). Against the RPA at the same structures, 36 barriers of defects with H were on average 12% lower in r²SCAN, and 7 to 8% in HSE06 and DD-PBE0, while HISS's scattered by 12%. For 24 of bare vacancies, the root mean square difference was 5% in HSE06 and DD-PBE0, 10% in r²SCAN and 14% in HISS.", "lab_check": "We found no measured barrier or rate that is known to be this defect's, so these values are unchecked. Models of films' anneals and transistors' drift that were built on like calculations have missed their tests against measurements.", "cell": {"atoms": "In42 Ga14 Zn14 O98", "side_Å": 13.01, "film's_density_g/cm³": 6.27}, "site": "cell 1, site 112 (In2Ga), an O that was chosen at random, apart from its cell's others", "charges": [{"charge": "+1", "start": {"vacant_O_site_in_the_perfect_film": {"its_metals_(and_how_many_O_each_has)": "Ga at 1.83 Å (4 O), In at 2.11 Å (6 O), In at 2.13 Å (5 O)", "Bader_charge_e": -1.28, "electron's_potential_energy_over_the_mean_at_O_eV": 0.11}, "hydrogen_is": "H on metal", "hydrogen": [{"nearest_O_Å": 2.518, "its_metals": "Ga at 1.74 Å (4 O), In at 1.91 Å (5 O)", "Bader_charge_e": -0.47}]}, "search": "36 relaxations at neighbouring places, 24 NEBs and 28 saddles", "ionising": "It can give electrons to the conduction band, as it becomes a hydroxyl. In r²SCAN the lowest such way found has its top 1.20 eV over the start. That is only an upper bound, and has no rate, since the band lies well over its true edge at this k-point.", "hops": [{"hop": "H moves among the metals", "saddles_on_the_way": 1, "H_moves_Å": [3.28], "film's_change": {"furthest_move": "O by 0.92 Å", "move_over_0.5_Å": "2 O", "bonds_broken": "2 In–O", "bonds_made": "1 Zn–O"}, "saddle": {"its_unstable_mode_moves_most": "H", "hydrogen": [{"nearest_O_Å": 2.432, "its_metals": "In at 1.74 Å (4 O)", "Bader_charge_e": -0.35}], "atoms_within_3.5_Å_of_the_moving_H_xyz": "H 0.00 0.00 0.00; In -1.73 0.21 0.09; O 1.75 0.50 -1.62; O 0.15 -1.96 1.45; O -1.35 1.24 -1.83; In 1.96 -1.86 0.39; Ga 0.43 1.64 -2.24; O 0.77 1.26 2.40; O 2.83 0.13 0.91; O -2.14 1.46 1.69; O -2.58 -1.66 0.60; In 2.06 2.14 1.03; In 0.84 -0.79 3.09; O 0.46 -1.84 -2.75; Ga -1.24 -3.00 0.93", "imaginary_wavenumber_cm⁻¹": 78}, "end": {"hydrogen_is": "H on metal", "hydrogen": [{"nearest_O_Å": 2.531, "its_metals": "In at 1.85 Å (4 O), In at 1.98 Å (5 O)", "Bader_charge_e": -0.41}]}, "end_over_the_start_eV": {"r²SCAN": 0.27, "HSE06": 0.18, "DD-PBE0": 0.17, "HISS": 0.09, "HSE06, relaxed": 0.16}, "barrier_eV": {"r²SCAN": 0.72, "HSE06": 0.58, "DD-PBE0": 0.57, "HISS": 0.44, "HSE06, relaxed": 0.57}, "barrier's_range_across_methods": {"eV": 0.28, "percent_of_their_mean": 49}, "zero-point_change_eV": 0.02, "rates": {"100 °C": {"prefactor_THz": 3.2, "log10_of_the_rate_per_second": {"r²SCAN": 2.7, "HSE06": 4.7, "DD-PBE0": 4.8, "HISS": 6.6, "HSE06, relaxed": 4.8}, "range_in_decades": 3.8, "H's_rate_over_D's": 1.2}, "250 °C": {"prefactor_THz": 3.9, "log10_of_the_rate_per_second": {"r²SCAN": 5.6, "HSE06": 7.0, "DD-PBE0": 7.1, "HISS": 8.3, "HSE06, relaxed": 7.1}, "range_in_decades": 2.7, "H's_rate_over_D's": 1.1}, "400 °C": {"prefactor_THz": 4.2, "log10_of_the_rate_per_second": {"r²SCAN": 7.2, "HSE06": 8.3, "DD-PBE0": 8.4, "HISS": 9.3, "HSE06, relaxed": 8.4}, "range_in_decades": 2.1, "H's_rate_over_D's": 1.1}}}, {"hop": "from H on metal to a hydroxyl", "saddles_on_the_way": 2, "H_moves_Å": [2.28], "film's_change": {"furthest_move": "O by 0.84 Å", "move_over_0.5_Å": "1 O and 1 In", "bonds_broken": "2 In–O and 1 Ga–O", "bonds_made": "1 Ga–O"}, "saddle": {"its_unstable_mode_moves_most": "H", "hydrogen": [{"nearest_O_Å": 1.404, "next_O_Å": 2.73, "between_those_O_Å": 3.32, "nearest_O's_metals": "In at 2.10 Å (5 O), In at 2.15 Å (6 O), In at 2.18 Å (6 O)", "its_metals": "Ga at 1.72 Å (3 O)", "Bader_charge_e": 0.0}], "atoms_within_3.5_Å_of_the_moving_H_xyz": "H 0.00 0.00 0.00; O 0.78 -1.15 -0.18; Ga -0.94 1.18 -0.82; In 0.67 -1.24 -2.28; In 0.74 1.53 2.12; O 1.91 1.91 0.42; O -0.80 0.35 -2.60; O 1.65 -0.43 2.17; In 2.74 -0.31 0.25; O -2.74 0.71 -0.46; In 0.77 -2.40 1.56; O -1.08 -2.37 -1.78; O 2.53 -0.15 -2.07; O -0.88 3.04 -1.02; O -1.21 -2.15 2.38", "imaginary_wavenumber_cm⁻¹": 1142}, "end": {"hydrogen_is": "a hydroxyl", "hydrogen": [{"nearest_O_Å": 0.99, "next_O_Å": 2.62, "between_those_O_Å": 2.61, "nearest_O's_metals": "In at 2.17 Å (5 O), In at 2.21 Å (6 O), In at 2.26 Å (6 O)", "Bader_charge_e": 0.5}], "trapped_electrons": {"of_the_highest_filled_level": "Ga with 3 O has 22% (and gains 0.79 e), In with 5 O has 7% (and gains 0.24 e)", "closest_of_those_metals": "Ga–In at 3.15 Å, against 3.49 in the perfect film"}}, "end_over_the_start_eV": {"r²SCAN": 0.3, "HSE06": 0.16, "DD-PBE0": 0.17, "HISS": 0.24, "HSE06, relaxed": 0.14}, "barrier_eV": {"r²SCAN": 0.79, "HSE06": 0.71, "DD-PBE0": 0.72, "HISS": 0.75, "HSE06, relaxed": 0.7}, "barrier's_range_across_methods": {"eV": 0.09, "percent_of_their_mean": 12}, "zero-point_change_eV": -0.03, "rates": {"100 °C": {"prefactor_THz": 34.0, "log10_of_the_rate_per_second": {"r²SCAN": 2.9, "HSE06": 4.0, "DD-PBE0": 3.8, "HISS": 3.5, "HSE06, relaxed": 4.1}, "range_in_decades": 1.2, "H's_rate_over_D's": 3.2}, "250 °C": {"prefactor_THz": 17.0, "log10_of_the_rate_per_second": {"r²SCAN": 5.6, "HSE06": 6.4, "DD-PBE0": 6.3, "HISS": 6.0, "HSE06, relaxed": 6.5}, "range_in_decades": 0.9, "H's_rate_over_D's": 2.0}, "400 °C": {"prefactor_THz": 13.0, "log10_of_the_rate_per_second": {"r²SCAN": 7.2, "HSE06": 7.8, "DD-PBE0": 7.7, "HISS": 7.5, "HSE06, relaxed": 7.9}, "range_in_decades": 0.7, "H's_rate_over_D's": 1.7}}}, {"hop": "from H on metal to a hydroxyl", "saddles_on_the_way": 2, "H_moves_Å": [3.13], "film's_change": {"furthest_move": "O by 1.24 Å", "move_over_0.5_Å": "3 O and 1 In", "bonds_broken": "1 In–O and 1 Ga–O", "bonds_made": "1 In–O, 1 Ga–O and 1 Zn–O"}, "saddle": {"its_unstable_mode_moves_most": "H", "hydrogen": [{"nearest_O_Å": 1.362, "next_O_Å": 2.72, "between_those_O_Å": 3.65, "nearest_O's_metals": "Zn at 2.04 Å (4 O), In at 2.12 Å (5 O), In at 2.25 Å (6 O)", "its_metals": "Ga at 1.74 Å (3 O), In at 2.38 Å (5 O)", "Bader_charge_e": 0.05}], "atoms_within_3.5_Å_of_the_moving_H_xyz": "H 0.00 0.00 0.00; O 1.19 0.32 0.57; Ga -1.59 -0.02 -0.72; In 0.07 0.23 2.37; O -1.76 1.85 -0.93; In 2.08 -1.74 0.47; O 0.31 -2.86 -0.12; O 1.82 -1.41 -1.90; O -1.56 -0.89 -2.47; O 0.86 -1.77 2.36; In 0.41 3.10 0.22; O -0.23 2.37 2.15; In -0.08 -2.44 -2.10; Zn 3.08 1.09 0.61; O -3.31 -0.63 -0.21", "imaginary_wavenumber_cm⁻¹": 1172}, "end": {"hydrogen_is": "a hydroxyl", "hydrogen": [{"nearest_O_Å": 0.967, "next_O_Å": 2.35, "between_those_O_Å": 2.96, "nearest_O's_metals": "Zn at 2.03 Å (4 O), In at 2.27 Å (6 O), In at 2.29 Å (5 O)", "Bader_charge_e": 0.56}], "trapped_electrons": {"of_the_highest_filled_level": "Ga with 3 O has 25% (and gains 0.74 e), In with 5 O has 14% (and gains 0.39 e)", "closest_of_those_metals": "Ga–In at 2.88 Å, against 3.49 in the perfect film"}}, "end_over_the_start_eV": {"r²SCAN": 0.05, "HSE06": -0.19, "DD-PBE0": -0.19, "HISS": -0.18, "HSE06, relaxed": -0.2}, "barrier_eV": {"r²SCAN": 0.83, "HSE06": 0.67, "DD-PBE0": 0.67, "HISS": 0.63, "HSE06, relaxed": 0.65}, "barrier's_range_across_methods": {"eV": 0.19, "percent_of_their_mean": 28}, "zero-point_change_eV": -0.02, "rates": {"100 °C": {"prefactor_THz": 41.0, "log10_of_the_rate_per_second": {"r²SCAN": 2.5, "HSE06": 4.6, "DD-PBE0": 4.5, "HISS": 5.1, "HSE06, relaxed": 4.9}, "range_in_decades": 2.6, "H's_rate_over_D's": 3.5}, "250 °C": {"prefactor_THz": 19.0, "log10_of_the_rate_per_second": {"r²SCAN": 5.3, "HSE06": 6.9, "DD-PBE0": 6.8, "HISS": 7.2, "HSE06, relaxed": 7.0}, "range_in_decades": 1.9, "H's_rate_over_D's": 2.1}, "400 °C": {"prefactor_THz": 15.0, "log10_of_the_rate_per_second": {"r²SCAN": 7.0, "HSE06": 8.2, "DD-PBE0": 8.1, "HISS": 8.4, "HSE06, relaxed": 8.3}, "range_in_decades": 1.5, "H's_rate_over_D's": 1.8}}}]}], "note_on_the_runs": "A run of rough relaxations has up to four, with the time of all and the steps of the longest.", "run_times": ["rough r²SCAN relaxations of a search, in our DFT code, 9 runs (168 atoms): 331 to 660 s each on 8 vCPUs (AMD EPYC).", "rough r²SCAN bands, with their saddles and descents, in our DFT code, 24 runs (168 atoms): 320 to 2,106 s each on 8 vCPUs (AMD EPYC).", "r²SCAN saddle search and single point, in our DFT code, 4 runs (168 atoms): 306 to 357 s each on 8 vCPUs (AMD EPYC).", "single points in HSE06, DD-PBE0, HISS, with the search for lower states, in our DFT code, 6 runs (168 atoms): 37 to 108 s each on one H200.", "HSE06 saddle search and single point, in our DFT code, 3 runs (168 atoms): 33 to 34 s each on one H200.", "r²SCAN relaxation and single point, in our DFT code, 3 runs (168 atoms): 232 to 247 s each on 8 vCPUs (AMD EPYC).", "HSE06 relaxation and single point, in our DFT code, 3 runs (168 atoms): 24 to 30 s each on one H200.", "the whole cell's rough r²SCAN force constants, by finite differences, in our DFT code, 4 runs (168 atoms): 198 to 242 s each on one H200."]}